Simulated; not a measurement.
{"material": "amorphous Si₆₈Al₂₂Sc₁₀ oxide", "family": "silicate, aluminate and oxynitride glasses", "design": {"Al": 22, "Mg": 0, "Sr": 0, "La": 0, "Y": 0, "Sc": 10, "Ta": 0, "Ti": 0, "nitrogen": 0}, "nominal_atomic_percent": {"Si": 23.94, "Al": 7.75, "Sc": 3.52, "O": 64.79}, "method": "One small cell of this glass, which a learned potential quenched from the melt. r²SCAN in the DFT code relaxed the atoms without spin, in a cell whose volume the potential had set, and HSE06 was run on the result. A gap lies between a cell's highest filled and lowest empty levels at Γ, so tail and defect states count. The formation energy is from the elements' crystals and O₂ and N₂ molecules, with no correction. The quench is many orders of magnitude faster than any real melt's, and the glass has no hydrogen or pores, so a deposited film may be denser or lighter. This composition may crystallise or unmix when it is really melted.", "check_against_measurements": "None of these values has been checked against measurements.", "atoms_in_the_cell": {"Al": 6, "O": 52, "Sc": 2, "Si": 20}, "shows_crystalline_order": false, "formation_energy_ev_per_atom": -2.99, "r2scan_gap_ev": 5.169, "hse06_gap_ev": 6.261, "relaxation": {"converged": true, "steps": 8, "energy_change_ev": -0.094, "largest_force_left_ev_per_angstrom": 0.066}, "structure_from_the_learned_potential": {"cubic_cell_side_angstrom": 10.484, "positions_angstrom": {"Al": [[0.124, 2.107, 4.814], [1.706, 3.34, 2.542], [0.224, 0.37, 2.177], [3.618, 4.883, 1.349], [6.923, 5.072, 0.892], [5.914, 4.029, 6.188]], "O": [[3.257, 8.535, 9.866], [2.635, 5.945, 5.807], [10.116, 0.471, 3.933], [3.542, 2.608, 8.944], [2.367, 7.931, 3.603], [6.727, 8.927, 2.058], [9.421, 2.979, 3.95], [6.281, 9.154, 10.002], [5.968, 5.788, 6.132], [9.833, 1.041, 0.852], [1.773, 1.42, 2.284], [0.305, 6.078, 6.924], [3.103, 10.001, 5.106], [9.251, 7.401, 8.576], [1.076, 2.086, 9.72], [5.097, 8.629, 4.12], [8.729, 8.372, 0.428], [4.42, 1.984, 2.527], [7.082, 7.025, 3.921], [5.135, 3.667, 4.449], [6.991, 2.778, 2.896], [6.931, 3.243, 7.39], [8.927, 2.558, 9.243], [2.962, 4.609, 2.931], [3.044, 6.193, 0.478], [8.37, 4.845, 2.206], [3.612, 9.942, 2.519], [2.417, 6.425, 8.456], [4.122, 10.148, 7.606], [0.33, 4.051, 1.791], [10.252, 8.356, 4.338], [0.849, 7.639, 10.208], [8.432, 6.769, 6.164], [7.638, 4.619, 4.752], [5.37, 4.414, 1.751], [9.989, 0.275, 8.736], [6.656, 6.731, 0.655], [9.436, 9.837, 6.311], [4.273, 3.769, 6.722], [0.669, 9.204, 2.066], [7.78, 9.518, 4.332], [3.361, 0.914, 0.325], [0.174, 6.565, 2.586], [7.042, 4.138, 9.958], [0.006, 1.683, 6.467], [1.552, 3.021, 4.317], [1.857, 4.033, 7.405], [2.757, 3.387, 0.836], [1.464, 10.034, 7.162], [8.781, 4.882, 8.047], [2.821, 1.675, 6.553], [9.546, 5.889, 0.266]], "Sc": [[3.11, 4.32, 4.899], [4.533, 9.854, 9.493]], "Si": [[9.359, 9.644, 4.719], [7.254, 6.158, 5.269], [6.649, 8.566, 3.611], [0.791, 8.002, 3.113], [3.099, 2.982, 7.447], [9.75, 7.398, 10.11], [8.158, 3.746, 3.487], [3.328, 0.915, 1.987], [9.293, 6.263, 7.436], [10.47, 0.247, 7.197], [7.083, 8.281, 0.598], [1.837, 5.688, 7.161], [2.399, 7.198, 9.888], [10.009, 1.503, 9.808], [9.967, 5.378, 1.734], [5.424, 3.194, 2.933], [2.585, 2.27, 10.175], [2.922, 0.042, 6.63], [7.875, 3.67, 8.653], [3.541, 9.04, 3.884]]}}, "structure_relaxed_by_dft": {"cubic_cell_side_angstrom": 10.484, "positions_angstrom": {"Al": [[0.103, 2.089, 4.824], [1.702, 3.343, 2.55], [0.233, 0.355, 2.167], [3.596, 4.912, 1.359], [6.937, 5.088, 0.875], [5.897, 4.024, 6.236]], "O": [[3.254, 8.532, 9.857], [2.616, 5.938, 5.794], [10.136, 0.443, 3.93], [3.536, 2.592, 8.927], [2.412, 7.929, 3.596], [6.732, 8.923, 2.082], [9.413, 2.947, 3.911], [6.277, 9.181, 10.026], [5.995, 5.768, 6.17], [9.813, 1.018, 0.855], [1.781, 1.432, 2.263], [0.306, 6.108, 6.954], [3.079, 10.005, 5.108], [9.179, 7.393, 8.583], [1.09, 2.035, 9.735], [5.107, 8.653, 4.153], [8.728, 8.398, 0.436], [4.419, 2.007, 2.551], [7.054, 7.013, 3.945], [5.125, 3.702, 4.45], [6.98, 2.818, 2.877], [6.908, 3.212, 7.419], [8.943, 2.56, 9.25], [2.948, 4.605, 2.942], [2.968, 6.227, 0.528], [8.396, 4.864, 2.206], [3.633, 9.968, 2.531], [2.445, 6.391, 8.468], [4.129, 10.179, 7.598], [0.339, 4.049, 1.766], [10.282, 8.338, 4.312], [0.825, 7.667, 10.148], [8.447, 6.769, 6.147], [7.662, 4.614, 4.748], [5.35, 4.443, 1.744], [9.971, 0.258, 8.741], [6.668, 6.745, 0.663], [9.455, 9.797, 6.312], [4.242, 3.777, 6.711], [0.732, 9.205, 2.052], [7.8, 9.493, 4.342], [3.406, 0.92, 0.329], [0.243, 6.561, 2.553], [7.056, 4.136, 9.959], [10.46, 1.671, 6.477], [1.528, 3.004, 4.316], [1.842, 4.022, 7.361], [2.764, 3.403, 0.817], [1.463, 10.039, 7.176], [8.771, 4.865, 8.023], [2.801, 1.68, 6.533], [9.545, 5.908, 0.26]], "Sc": [[3.082, 4.304, 4.919], [4.534, 9.83, 9.469]], "Si": [[9.378, 9.608, 4.724], [7.258, 6.133, 5.281], [6.657, 8.556, 3.632], [0.834, 7.995, 3.101], [3.08, 2.975, 7.437], [9.722, 7.419, 10.096], [8.167, 3.759, 3.475], [3.342, 0.931, 1.986], [9.278, 6.262, 7.439], [10.461, 0.23, 7.2], [7.082, 8.304, 0.609], [1.831, 5.683, 7.165], [2.375, 7.209, 9.876], [10.003, 1.484, 9.809], [9.992, 5.385, 1.712], [5.416, 3.233, 2.938], [2.599, 2.261, 10.175], [2.915, 0.048, 6.639], [7.879, 3.66, 8.648], [3.556, 9.062, 3.896]]}}, "run_times": ["a learned potential's quench at 7 K/ps in LAMMPS, 4 melts to a run, 4 runs (398 to 403 atoms): 3,181 to 3,207 s each on 4 vCPUs (AMD EPYC).", "a learned potential's quench of 6 small cells in LAMMPS (82 atoms): 179 s on 4 vCPUs (AMD EPYC).", "r²SCAN relaxation, 6 runs (77 to 82 atoms): 23 to 126 s each on 16 vCPUs (AMD EPYC, Intel Xeon).", "r²SCAN single point, 6 runs (77 to 82 atoms): 11 to 28 s each on 16 vCPUs (Intel Xeon).", "HSE06 single point, 6 runs (77 to 82 atoms): 21 to 34 s each on 16 vCPUs (Intel Xeon)."]}